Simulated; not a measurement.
{"property": "local vibrational modes of a defect", "host": "α-Al₂O₃", "formula": "Al2O3", "defect": "Si on a site of Al paired with Zn on a site of Al", "symbol": "Si_Al–Zn_Al", "charge": "+1", "space_group_of_the_host": "R-3c", "series": ["Local modes of Si on a site of Al paired with another defect, in α-Al₂O₃", "Local modes of Si_Al–Zn_Al in α-Al₂O₃, by charge", "Local modes of Si_Al–Zn_Al(+1) across hosts"], "method": "Every value is calculated by DFT, and not measured, in the plane-wave PAW program VASP 6.6.1, and is in the meta-GGA r²SCAN unless it's under another method's name. The cell has 80 sites, on the lattice of r²SCAN in our DFT code, with one mean-value k-point, a cutoff of 500 eV and the PAW files Al, O_GW_new, Si and Zn_GW. Its charge has a uniform background, and its forces no correction for that. Each run began with a rough one in PBEsol, from neutral atoms, whose mismatch in charge can set off a BRMIX warning there. The form and spin that it starts from were the lowest at this charge in HSE06, in a search of many sites, shapes and spins in our DFT code, on an earlier build, in which this charge is stable for some Fermi levels. That leaves out states whose carrier spreads into the host's bands. Such a search misses a lower form in about 4% of cases. r²SCAN relaxed that start, and moved the light atom (Si#1) by ±0.02 Å along three axes. The other force constants began as the perfect supercell's in r²SCAN, with guessed springs for new bonds. Those that a local mode needs were then calculated, by further moves along it, until at least 95% of it lay along calculated moves. That analysis is by our own code. To compare methods, the screened hybrid HSE06 and the GGAs PBEsol and RPBE were each set to relax the defect in that cell, and to move one light atom there along its stiffest axis. All keep that one lattice. Each method's own would change its values. There is no dispersion term, spin–orbit coupling, temperature or zero-point expansion of the lattice.", "lab_check": "For modes of heavier atoms, r²SCAN passed a check against 45 measured lines in semiconductors, with none in an oxide. It found no mode for one. Its harmonic values of the rest were 2.0% off on average and 9% at worst, and its changes between defects in one host were 8% off, with the right sign in 269 of the 270 that were over 3%. HSE06 was about 2% off, and PBEsol and RPBE 3 to 4% too low. Over both H and heavier atoms, 45 isotope shifts were 4.6% off. Most of the measured lines were read in abstracts, reviews and tables, and no mode in a gap of the host's bands was among them.", "known_error": "In 95 defects in oxides, nitrides and other crystals with wide gaps, a cell of about twice this size changed local modes by 0.5% on average and 2.6% at most, but for one that relaxed otherwise. A 2×2×2 k-mesh changed those of about 120 defects by 0.2% on average and 3% at most. Harder PAW files at 950 eV changed 115 defects' modes by 0.5% on average and 7% at most. Moving every atom changed three defects' by at most 0.2%. A mode near a band's edge can count as local in one cell and not in another, and one can be missed if it's weakly localised, above all in a gap, or if it lies mostly on a displaced neighbour. Under 1,000 cm⁻¹ HSE06's values, which come from its forces, are now and then rough. ", "definitions": "A local mode here lies outside the perfect crystal's phonon bands (over 1% above their top, or in a gap and 2.5% clear of them), and has at least 30% of its kinetic energy on the light atoms and their neighbours. The defect's other atoms may have modes of their own, which are given apart, and only where they were calculated and lie over 2% above the bands. The point group is that of the atoms within about 3 Å of the defect, to 0.05 Å. Modes that it makes degenerate are given as one, at their mean, since the cell's shape and its k-points can split them, and can lower the point group too. Wavenumbers are harmonic unless they're called anharmonic, and are for each element's commonest isotope. Whether a mode shows in infrared absorption or Raman scattering isn't calculated. A light atom's force constants and own wavenumbers are with every other atom held, along its three principal axes, and aren't lines of a spectrum. Its quartiles are those of the wavenumbers among which its kinetic energy along that axis is shared once all atoms move. Inside the host's bands these are rough, since they rest mostly on the perfect crystal's force constants, and are no sharp lines. A small v is a vacancy.", "notes": ["In r²SCAN an empty level lies only 0.24 eV above a filled one of the same spin, which can soften its modes too much."], "structure_in_r²SCAN": {"shape": "One Si lies on a 6-fold site of Al, with 6 O at 1.73 to 1.89 Å. One Zn lies on a 6-fold site of Al, with 6 O at 1.92 to 2.23 Å. Those two atoms are 3.63 Å apart.", "point_group": "C1", "atoms_Å": {"Si#1": "0.000 0.000 0.000", "O#2": "-0.733 1.358 0.779", "O#3": "-0.846 -1.299 0.843", "O#4": "1.559 -0.081 0.844", "O#5": "0.706 -1.219 -1.222", "O#6": "0.713 1.224 -1.235", "O#7": "-1.416 -0.005 -1.258", "Zn#8": "0.020 2.781 2.325", "O#9": "0.973 1.300 3.085"}, "largest_force_left_eV/Å": 0.008}, "electrons_in_r²SCAN": {"net_spin_μB": 1, "moments_in_the_atoms'_spheres_μB": {"Zn#8": 0.14, "O#9": 0.16}, "least_gap_within_one_spin_at_the_k_point_eV": 0.24, "energies_of_other_net_spins_above_it_unrelaxed_eV": {"3 μB": 7.58}}, "top_of_the_host's_phonon_bands_in_r²SCAN": "877 cm⁻¹, from the force constants of a perfect cell of 190 sites. Those lack the long-range field of the longest longitudinal optical waves, which may lie higher, or in a gap. Without that field a gap among the optical bands can also close, and a mode in it then isn't listed.", "local_modes": "In r²SCAN none was found about Si#1, whose motion is shared among the host's own modes, or only weakly localised.", "light_atoms_in_r²SCAN": [{"atom": "Si#1", "neighbours_Å": {"O#2": 1.728, "O#3": 1.764, "O#4": 1.775, "O#5": 1.865, "O#6": 1.879, "O#7": 1.894}, "principal_axes": [{"axis": "-0.41 0.85 0.32", "force_constant_eV/Å²": 31.6, "own_wavenumber_cm⁻¹": 554, "quartiles_cm⁻¹": [370, 530, 640]}, {"axis": "0.80 0.51 -0.32", "force_constant_eV/Å²": 28.0, "own_wavenumber_cm⁻¹": 521, "quartiles_cm⁻¹": [330, 500, 610]}, {"axis": "0.44 -0.12 0.89", "force_constant_eV/Å²": 25.3, "own_wavenumber_cm⁻¹": 496, "quartiles_cm⁻¹": [330, 450, 560]}]}], "own_wavenumber_of_Si#1_along_its_stiffest_axis": {"by_method_cm⁻¹": {"r²SCAN": 554, "HSE06": 562, "PBEsol": 539, "RPBE": 540}, "methods'_range_as_%_of_their_mean": 4.2}, "bonds_by_method_Å": {"mean from Si#1 to O#2, O#3 and O#4": {"r²SCAN": 1.756, "HSE06": 1.754, "PBEsol": 1.761, "RPBE": 1.76}}, "host_crystal": {"primitive_cell_Å": ["-4.7596 0.0000 0.0000", "2.3798 -4.1219 0.0000", "-2.3798 1.3740 4.3321"], "supercell_matrices": {"80 sites": [[-2, -2, 0], [-2, 0, 0], [0, 0, -2]]}}, "run_times": ["r²SCAN relaxation, force constants and local modes, in VASP, in the small cell (80 atoms): 1,666 s on 16 vCPUs (AMD EPYC).", "HSE06 relaxation and displacements, in VASP, in the small cell (80 atoms): 1,112 s on 32 vCPUs (AMD EPYC).", "PBEsol relaxation and displacements, in VASP, in the small cell (80 atoms): 781 s on 16 vCPUs (AMD EPYC).", "RPBE relaxation and displacements, in VASP, in the small cell (80 atoms): 437 s on 16 vCPUs (AMD EPYC).", "r²SCAN single point at another spin, in VASP, in the small cell (80 atoms): 166 s on 16 vCPUs (AMD EPYC)."]}